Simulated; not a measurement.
{"property": "ideal tensile strength", "host": "BaSnO3", "host_structure": "cubic perovskite", "load": "tension along [1 1 1]", "series": ["Ideal strengths of cubic perovskite BaSnO3", "The ideal strength of cubic perovskite crystals in tension along [1 1 1]"], "definition": "The crystal is stretched along [1 1 1], which is z, with its atoms and the other five stresses relaxed. The x axis is along [1 -1 0]. The ideal strength is the first peak of the true stress against the engineering strain, along a path that keeps the cell's periodicity and the symmetry that the load leaves. It is an upper bound for a crystal with no defects, and real ones usually fail far below it.", "method": "r²SCAN, PBEsol and RPBE each relaxed the crystal and followed its own path, in VASP 6.6.1 (a patched build), in a cell of 5 atoms with 256 k-points and Gaussian smearing of 0.07 eV. All values are from plane waves to 600 eV and the PAW datasets Ba_sv_GW, Sn_d_GW and O_GW_new. Stresses were corrected for the basis's Pulay stress. An optimiser of ours relaxed whatever the load's symmetry leaves free, until what was left should change the stress by about 1% or 0.02 GPa, though a point, even the peak, can be some 6% high where the crystal is about to give way. The highest point was then nudged, within that symmetry, and relaxed again more tightly. A fall of under 2% or 0.03 GPa isn't counted as a peak. The peak is the highest calculated point, so its strain can be off by half a step, and its stress can be about 2% low. HSE06 is a single point at r²SCAN's peak, on 54 k-points. Its stress is the slope of its energy along that path, with r²SCAN's change to the finer mesh added, so it only estimates its own peak. The runs had no spin, and at the highest stress a start from parallel moments found no lower state. r²SCAN's path was tested near its highest stress, and further back if it was unstable there. The test took the phonons by finite displacements (Phonopy), at the 4 wavevectors of a supercell of 20 atoms with 27 k-points, and long waves in every direction from the elastic constants under that stress. It misses instabilities at other wavevectors, and any that has healed by that strain. Wavevectors are in the conventional cell's reciprocal vectors. A long wave's stiffness isn't given where a phonon at Γ is imaginary. Gaps are those on the k-mesh. There is no spin–orbit coupling, zero-point motion or temperature.", "known_errors": "On the cases calculated so far, the main method missed its check against published measurements, most of them taken from abstracts or at second hand: the limit in tension should be at least the strength of the best whiskers, nanowires and sheets, and was 2.4 times that at the median of 31 axes. But it was over 10% below in 5, mostly fcc metals along [1 1 0], whose measurements are themselves doubtful. Over all, the order was right in 84% of the pairs whose measurements differ by over 30%. In a sample of cases, a finer k-mesh with less smearing moved most peaks by under 1%, but several metals' by up to 7%. Where a curve pauses, the mesh can also decide whether that pause counts as the first peak, and so change the value severalfold. Single points in a second code, our DFT code, on the same structures gave most peak stresses within 2%, and all over 1 GPa within 6%. Where PBEsol's peak was estimated in the same way as HSE06's, as a test, it missed that functional's own by 1% at the median, but by over 10% in a few cases.", "peak_stress_GPa": {"r2SCAN": 38.9, "PBEsol": 35.2, "RPBE": 28.8, "HSE06": 43.0}, "agreement": "The methods span 14.2 GPa, or 39% of their mean size.", "strain_at_the_peak_percent": {"r2SCAN": 35.0, "PBEsol": 32.5, "RPBE": 30.0}, "how_the_path_ends": {"r2SCAN, PBEsol and RPBE": "The stress passes through a smooth peak."}, "earlier_instability": "In r²SCAN the path becomes unstable at about 10.2% strain and 21.3 GPa, which is 55% of its highest stress, by a soft phonon at q = (0, 0.5, 0.5). Beyond that the crystal would leave this path. It may fail there, or turn into a less symmetric form that carries more, which wasn't followed.", "peak_stress_over_modulus_under_this_load_r2SCAN": 0.152, "unstrained_crystal": {"space_group": "Pm-3m (221)", "conventional_cell_to_which_the_indices_refer": {"r2SCAN": {"a_ang": 4.133}, "PBEsol": {"a_ang": 4.122}, "RPBE": {"a_ang": 4.216}}, "modulus_under_this_load_from_the_elastic_constants_r2SCAN_GPa": 256, "the_same_from_a_parabola_through_the_path's_first_three_points_r2SCAN_GPa": 256, "structure_r2SCAN": {"cell_ang": [[2.922, 1.687, 2.386], [-2.922, 1.687, 2.386], [0.0, -3.375, 2.386]], "atoms_ang": ["Ba 0.000 0.000 0.000", "Sn 0.000 0.000 3.579", "O 0.000 1.687 2.386", "O -1.461 -0.844 2.386", "O 1.461 -0.844 2.386"]}}, "path_r2SCAN": {"columns": ["strain_percent", "stress_GPa", "energy_meV_per_atom", "volume_change_percent", "strain_along_x_percent", "strain_along_y_percent", "the_Ba–O_bond_that_stretches_most_ang", "gap_eV"], "rows": ["0.0 | 0.0 | 0.0 | 0.0 | 0.0 | 0.0 | 2.922 | 1.52", "1.0 | 2.51 | 1.1 | 0.5 | -0.2 | -0.2 | 2.94 | 1.43", "2.5 | 6.08 | 6.7 | 1.4 | -0.6 | -0.6 | 2.966 | 1.3", "5.0 | 11.6 | 26.0 | 2.8 | -1.1 | -1.1 | 3.011 | 1.03", "7.5 | 16.5 | 56.2 | 4.3 | -1.5 | -1.5 | 3.056 | 0.73", "10.0 | 20.9 | 96.2 | 5.8 | -1.9 | -1.9 | 3.103 | 0.41", "12.5 | 24.7 | 144.5 | 7.3 | -2.3 | -2.3 | 3.15 | 0.08", "15.0 | 28.0 | 199.7 | 9.0 | -2.6 | -2.6 | 3.198 | 0.0", "17.5 | 30.9 | 261.0 | 10.8 | -2.9 | -2.9 | 3.247 | 0.0", "20.0 | 33.3 | 327.5 | 12.4 | -3.2 | -3.2 | 3.296 | 0.0", "22.5 | 35.2 | 398.1 | 14.2 | -3.4 | -3.4 | 3.347 | 0.0", "25.0 | 36.5 | 471.8 | 16.2 | -3.6 | -3.6 | 3.397 | 0.0", "27.5 | 37.3 | 547.2 | 18.1 | -3.8 | -3.8 | 3.449 | 0.0", "30.0 | 37.9 | 623.8 | 20.1 | -3.9 | -3.9 | 3.5 | 0.0", "32.5 | 38.6 | 701.5 | 21.9 | -4.1 | -4.1 | 3.552 | 0.0", "35.0 | 38.9 | 780.0 | 23.9 | -4.2 | -4.2 | 3.604 | 0.0", "37.5 | 38.5 | 858.2 | 25.9 | -4.3 | -4.3 | 3.657 | 0.0", "40.0 | 37.4 | 934.7 | 27.8 | -4.5 | -4.5 | 3.709 | 0.0"]}, "tests_of_stability_r2SCAN": {"columns": ["strain_percent", "lowest_phonon", "stiffness_of_the_softest_long_wave_GPa"], "rows": ["7.5 | 1.96 THz at q = (0, 0.5, 0.5) | 74.6", "10.0 | 0.98 THz at q = (0, 0.5, 0.5) | 66.3", "12.5 | 3.22i THz at q = (0, 0.5, 0.5) | 58.3", "20.0 | 5.75i THz at q = (0, 0.5, 0.5) | –", "30.0 | 10.32i THz at q = (0, 0.5, 0.5) | –"]}, "path_PBEsol_strain_percent_and_stress_GPa": "0.0 -0.01; 1.0 2.3; 2.5 5.59; 5.0 10.6; 7.5 15.1; 10.0 18.9; 12.5 22.5; 15.0 25.6; 17.5 28.2; 20.0 30.3; 22.5 31.6; 25.0 32.7; 27.5 33.8; 30.0 34.8; 32.5 35.2; 35.0 34.8; 37.5 34.0", "path_RPBE_strain_percent_and_stress_GPa": "0.0 0.01; 1.0 2.02; 2.5 4.81; 5.0 9.15; 7.5 13.0; 10.0 16.4; 12.5 19.4; 15.0 21.8; 17.5 23.7; 20.0 25.1; 22.5 26.3; 25.0 27.4; 27.5 28.3; 30.0 28.8; 32.5 28.7; 35.0 28.2; 37.5 28.0", "at_the_highest_stress_r2SCAN": {"space_group": "R-3m (166)", "stresses_xx_yy_zz_yz_xz_xy_GPa_tension_positive": [-0.02, -0.02, 38.9, 0.0, 0.0, 0.0], "bonds_in_the_cell_with_their_lengths_unstrained_and_here_ang": ["6 Ba–O: 2.92 to 3.60", "6 Sn–O: 2.07 to 2.28", "6 Ba–O: 2.92 to 2.80"], "structure": {"cell_ang": [[2.799, 1.616, 3.221], [-2.799, 1.616, 3.221], [0.0, -3.232, 3.221]], "atoms_ang": ["Ba 0.000 0.000 0.000", "Sn 0.000 0.000 4.832", "O 0.000 1.616 3.221", "O -1.400 -0.808 3.221", "O 1.400 -0.808 3.221"]}}, "gaps_there_on_HSE06's_mesh_eV": {"HSE06": 0.0, "r2SCAN": 0.0}, "run_times": ["r²SCAN relaxation of the crystal, in VASP (5 atoms): 155 s on 16 vCPUs (Intel Xeon).", "r²SCAN relaxations along the path, in VASP (5 atoms): 524 s on 16 vCPUs (Intel Xeon).", "r²SCAN single point at the peak, and a trial of moments, in VASP (5 atoms): 93 s on 16 vCPUs (Intel Xeon).", "HSE06 single point at the peak, in VASP (5 atoms): 500 s on 32 vCPUs (AMD EPYC).", "r²SCAN single point at the peak, in VASP (5 atoms): 24 s on 16 vCPUs (AMD EPYC).", "r²SCAN phonons and stiffness of the unstrained crystal, in VASP (20 atoms): 426 s on 32 vCPUs (AMD EPYC).", "r²SCAN phonons and stiffness of the strained crystal, in VASP, 5 runs (20 atoms): 641 to 827 s each on 32 vCPUs (AMD EPYC, Intel Xeon).", "PBEsol relaxation of the crystal, in VASP (5 atoms): 21 s on 16 vCPUs (AMD EPYC).", "PBEsol relaxations along the path, in VASP (5 atoms): 289 s on 16 vCPUs (AMD EPYC).", "RPBE relaxation of the crystal, in VASP (5 atoms): 50 s on 16 vCPUs (AMD EPYC).", "RPBE relaxations along the path, in VASP (5 atoms): 283 s on 16 vCPUs (AMD EPYC)."]}